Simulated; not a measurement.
{"material": "Pnnm NiSb₂(010) on Ia-3 Dy₂O₃(110)", "family": "metals on semiconductors and insulators", "design": {"substrate": "Dy2O3", "film": "NiSb2", "fit": 1}, "method": "One abrupt interface between two stoichiometric slabs in vacuum, at 0 K, with the film strained to the substrate. Indices are on the axes of each space group's standard setting. Each crystal was relaxed beforehand in r²SCAN+rVV10 in VASP. The learned potential PET-MAD ranked its faces and endings, and with D3 chose the arrangement, and but for magnetic metals and some other magnets set the film's thinning and inner displacements and each slab's far face, which DFT holds as they are. r²SCAN+rVV10 in our DFT code (PAW, 480 eV, dipole correction) relaxed up to 6 Å on each side of the interface, and the same atoms of each slab alone, for up to three pairs of endings. The values are those of the pair with the highest work of separation less the cost of its two cuts, which is the potential's less what the bare slabs gain in DFT. Band edges are those of the unstrained bulk crystals in HSE06, plus any spin–orbit shift from r²SCAN in VASP, lined up by the atoms' potentials in each slab's middle, and followed to the interface along any field there.", "check_against_measurements": {"summary": "The barriers were compared with published measurements on 249 pairs, whatever face was measured and with a pair's two barriers related by its measured gap, and were 0.45 eV off for electrons and 0.53 for holes (root mean square), with the largest misses on wide gaps. Their differences between two substrates under one metal beat predicting none, though for electrons only narrowly without the gaps of over 5 eV, but those between two metals on one substrate didn't: they were 0.44 eV off against 0.38, though 70% of those measured at 0.2 eV or more had the right sign. The works were compared with those of 62 pairs, mostly from liquid drops on ceramics or glass and then raised by 28% (the median by which the solid metals' calculated surface energies exceed their liquids' measured surface tensions), and were 0.76 J/m² too high on average, most of all on nitrides, SiC and diamond, and their differences were worse than predicting none (1.04 against 0.54 J/m²). The dipole is unchecked. Where two metals' barriers were calculated to differ by 0.65 eV or more, the measured difference was typically a third of that, so a ranking of metals is the calculation's, and may not hold in real contacts. The 25 electron barriers that were calculated at 0.6 eV or less, with 1.5 eV or more for holes, were 0.5 eV too low on average. About a fifth of the library was added after this comparison: most of its magnets, ordered alloys and semimetals, every crystal of over 24 atoms, and those with Pr, Nd or a noble gas. Eleven electron barriers with those metals, seven of them Cr's, were then 0.77 eV off, or 0.43 without Cr on BN, which was 2.2 eV too low. Three more were stopped unfinished.", "properties": {"electron barrier": {"bar": "missed, with an error in a change of substrate of 0.63 eV, against a bar of 0.40 and 1.31 for predicting no change", "least_change_taken_as_resolved": "0.65 eV"}, "hole barrier": {"bar": "missed, with an error in a change of substrate of 0.80 eV, against a bar of 0.40 and 1.71 for predicting no change", "least_change_taken_as_resolved": "0.8 eV"}}, "failed": {"a barrier's change between two metals on one substrate": "an error of 0.44 eV, against a bar of 0.40 and 0.38 for predicting no change", "work of separation": "an error in a change of 1.04 J/m², against a bar of 0.45 and 0.54 for predicting no change"}}, "known_limit": "Against measurements of liquid metals on crystals with a gap, this method's works of separation did worse than predicting no change. They are those of ideal, clean faces, and can be many times the measured ones, above all on diamond, SiC and nitrides. Where our DFT code holds a lanthanide's 4f shell in the core, it uses pslibrary's PAW files with an added f projector. That projector was set by agreement with VASP, so a repeat in VASP isn't wholly independent.", "warnings": ["The 4f electrons of Dy are held in the core, as for a trivalent atom, by pslibrary's PAW files with an added f projector that was set by agreement with VASP.", "Only those faces of Dy₂O₃ that have small cells were tried, so it may have one of lower energy.", "Nothing tests how far the two crystals would react in time, or whether this interface could be grown. Other faces, endings or oxygen contents can give very different values."], "substrate": {"formula": "Dy2O3", "space_group": "Ia-3", "lattice_lengths_A": [10.57, 10.57, 10.57], "face": "(110)", "cells_in_the_ending": 1, "outer_planes_before_relaxing": "DyO₃, Dy₃O₂ at 0.4 Å, O at 0.6 Å, Dy₃O₃ at 2.1 Å", "on_the_relaxed_bare_face": "each element's outermost atom lies at a depth of 0.0 Å for O and 0.2 Å for Dy", "hse06_gap_eV": 5.49, "r2scan_rvv10_gap_without_spin_orbit_coupling_eV": 4.43, "spin_orbit_coupling_included": true, "bare_ionisation_energy_eV": 6.06, "bare_electron_affinity_eV": 0.57}, "film": {"formula": "NiSb2", "space_group": "Pnnm", "lattice_lengths_A": [5.172, 6.294, 3.848], "face": "(010)", "cells_in_the_ending": 1, "outer_planes_before_relaxing": "Sb, Ni at 0.9 Å, Sb at 1.8 Å", "on_the_relaxed_bare_face": "each element's outermost atom lies at a depth of 0.0 Å for Sb and 1.1 Å for Ni", "note": "The lattice lengths are the unstrained crystal's, and the bare levels the strained film's.", "bare_work_function_eV": 4.73}, "fit": "4 cells of NiSb₂(010) on 1 of Dy₂O₃(110), with [102] along [1-1-1], in 79.0 Å² and 148 atoms; the film is strained by +2.2% and −2.9% in the plane and +0.2% along its normal", "values": {"electron_barrier_eV": 1.91, "hole_barrier_eV": 3.59, "work_of_separation_J_per_m2": 1.17, "shortest_distance_across_A": 2.05, "interface_dipole_eV": 2.26}, "standard_errors": {}, "definitions": {"electron_barrier_eV": "The substrate's conduction edge less the Fermi level.", "hole_barrier_eV": "The Fermi level less the substrate's valence edge.", "work_of_separation_J_per_m2": "The energy to part the interface into two relaxed slabs, with the film still strained.", "shortest_distance_across_A": "The shortest distance between an atom of the substrate and one of the film.", "interface_dipole_eV": "How far joining raises the film's levels against the substrate's, from where a common vacuum level puts them."}, "search": ["the learned potential PET-MAD, with D3's dispersion, relaxed 32 placings of 2 pairs of endings, and has a work of separation of 1.18 J/m² for this one", "Dy₂O₃ ends, before relaxing and in one cell of its face, in DyO₃, Dy₃O₂ at 0.4 Å, O at 0.6 Å, Dy₃O₃ at 2.1 Å", "NiSb₂ ends, before relaxing and in one cell of its face, in Sb, Ni at 0.9 Å, Sb at 1.8 Å", "the potential has no spin, and was given Y in place of Dy"], "other_endings": ["in the same DFT with Dy₂O₃ ending in Dy₃O₃, DyO₃ at 0.4 Å, DyO₃ at 1.9 Å, Dy₃O₂ at 2.2 Å, which ranks 0.04 J/m² behind: electron barrier 1.99 eV, hole barrier 3.50 eV, dipole +2.38 eV and work of separation 1.13 J/m², with a bare ionisation energy of 5.86 eV for Dy₂O₃ and Sb–O nearest across (its joined cell's furthest atom, of Sb, moved 0.61 Å)"], "bonding": "shortest distance across 2.05 Å (Sb–O, the film's atom first); contacts within 1.17 times their covalent radii and 0.7 Å of both atoms' shortest: Sb–O 3.8 per nm² at 2.05–2.15 Å, Ni–Dy 5.1 per nm² at 3.02–3.31 Å, Sb–Dy 2.5 per nm² at 3.35–3.42 Å", "structure": {"cell_A": [[9.154, 0.0, 0.0], [-3.051, 8.63, 0.0], [0.0, 0.0, 43.2]], "symbols": "Dy O O O Dy Dy O O O Dy O Dy O O Dy Dy O O Dy O Dy O O O Dy Dy O O O Dy O Dy O O Dy Dy O O Dy O Dy O O O Dy Dy O O O Dy O Dy O O Dy Dy O O Dy O Dy O O O Dy Dy O O O Dy O Dy O O Dy Dy O O Dy O Dy O O O Dy Dy O O O Dy O Dy O O Dy Dy O O Dy O Sb Ni Sb Sb Ni Sb Sb Ni Sb Sb Ni Sb Sb Ni Sb Sb Ni Sb Sb Ni Sb Sb Ni Sb Sb Ni Sb Sb Ni Sb Sb Ni Sb Sb Ni Sb Sb Ni Sb Sb Ni Sb Sb Ni Sb Sb Ni Sb", "substrate_atoms": 100, "positions_from_the_learned_potential_A": [[1.73, 5.12, 6.62], [5.41, 7.99, 6.58], [5.15, 0.82, 6.57], [3.92, 5.13, 6.65], [4.37, 2.92, 6.82], [-1.75, 7.25, 6.83], [6.48, 3.27, 6.97], [2.04, 3.06, 6.9], [-0.43, 5.51, 6.78], [7.3, 1.18, 6.99], [-0.76, 8.54, 8.2], [4.39, 6.59, 8.2], [2.03, 6.39, 8.33], [-0.49, 2.27, 8.49], [-1.5, 4.28, 8.45], [1.5, 8.61, 8.52], [6.59, 6.32, 8.61], [4.01, 2.17, 8.84], [1.68, 2.01, 8.8], [6.78, 0.09, 8.85], [-1.33, 7.39, 10.22], [6.59, 3.24, 10.27], [4.06, 5.6, 10.24], [-0.47, 5.25, 10.35], [1.72, 5.67, 10.45], [7.81, 1.36, 10.43], [2.05, 3.47, 10.52], [0.83, 7.83, 10.59], [0.85, 0.79, 10.61], [4.39, 3.39, 10.67], [3.9, 8.62, 11.98], [7.43, 4.45, 12.06], [-2.32, 6.71, 12.07], [3.78, 1.84, 12.21], [4.58, 6.47, 12.3], [1.53, 2.16, 12.3], [-0.73, 2.48, 12.39], [2.32, 6.24, 12.53], [1.72, 8.49, 12.54], [5.25, 4.32, 12.62], [7.82, 0.94, 13.93], [2.2, 3.51, 14.0], [-0.85, 5.11, 14.01], [1.0, 0.86, 14.09], [-1.72, 7.27, 14.17], [4.38, 2.96, 14.17], [0.47, 7.7, 14.25], [5.11, 7.37, 14.32], [5.63, 1.09, 14.33], [1.33, 5.53, 14.41], [5.38, 4.23, 15.72], [1.33, 2.3, 15.8], [8.16, 2.11, 15.81], [2.58, 6.61, 15.95], [4.58, 0.0, 16.04], [-1.53, 4.32, 16.04], [3.53, 2.02, 16.13], [-2.05, 6.52, 16.27], [4.77, 6.33, 16.28], [0.73, 4.4, 16.36], [4.77, 3.1, 17.67], [0.47, 7.54, 17.74], [1.0, 1.26, 17.75], [5.63, 0.93, 17.83], [7.82, 1.36, 17.91], [1.72, 5.67, 17.91], [5.11, 7.77, 17.98], [6.95, 3.52, 18.06], [3.9, 5.12, 18.07], [-1.72, 7.69, 18.15], [0.84, 4.32, 19.48], [4.38, 0.13, 19.54], [3.78, 2.39, 19.55], [6.82, 6.17, 19.73], [1.52, 2.15, 19.77], [4.58, 6.47, 19.78], [2.34, 6.79, 19.85], [8.41, 1.92, 20.01], [-1.33, 4.19, 20.01], [2.19, 0.0, 20.09], [1.72, 5.26, 21.42], [5.24, 7.78, 21.59], [5.22, 0.85, 21.55], [4.07, 5.18, 21.61], [4.38, 2.99, 21.61], [-1.7, 7.31, 21.68], [6.59, 3.42, 21.8], [2.09, 3.05, 21.79], [-0.5, 5.4, 21.85], [7.43, 1.22, 21.87], [2.35, 0.1, 23.05], [4.35, 6.6, 23.31], [2.18, 6.72, 22.97], [-0.42, 2.34, 23.22], [-1.42, 4.26, 23.5], [1.45, 8.63, 23.54], [6.67, 6.35, 23.72], [4.01, 2.31, 23.74], [1.65, 2.04, 23.68], [6.84, 0.16, 23.85], [1.5, 2.1, 36.63], [0.69, 4.2, 35.5], [3.16, 4.45, 34.98], [-0.01, 3.21, 33.38], [3.71, 5.23, 32.53], [1.32, 5.09, 31.66], [1.33, 1.86, 30.28], [0.67, 4.15, 29.37], [3.05, 4.32, 28.53], [0.13, 3.34, 26.96], [3.66, 5.32, 26.27], [1.41, 5.2, 25.08], [1.5, 8.57, 36.63], [3.74, 2.04, 35.5], [6.21, 2.29, 34.98], [3.04, 1.05, 33.38], [6.76, 3.07, 32.53], [4.37, 2.93, 31.66], [1.31, 8.32, 30.27], [3.72, 2.0, 29.36], [6.13, 2.18, 28.58], [3.12, 1.07, 27.02], [6.81, 3.15, 26.34], [4.53, 3.17, 25.52], [7.6, 4.26, 36.63], [6.79, 6.35, 35.5], [0.11, 6.61, 34.98], [6.1, 5.37, 33.38], [0.66, 7.39, 32.53], [-1.73, 7.25, 31.66], [7.45, 4.02, 30.29], [6.76, 6.31, 29.41], [-0.0, 6.45, 28.53], [6.1, 5.46, 27.1], [0.69, 7.34, 26.29], [-1.67, 7.31, 25.43], [4.55, 6.41, 36.63], [3.74, 8.51, 35.5], [0.11, 0.13, 34.98], [3.04, 7.53, 33.38], [0.66, 0.92, 32.53], [7.42, 0.77, 31.66], [4.36, 6.17, 30.28], [3.7, 8.48, 29.4], [-3.04, 8.63, 28.58], [3.06, 7.59, 27.09], [0.71, 0.9, 26.35], [7.54, 0.94, 25.6]], "relaxed_positions_A": [[1.73, 5.12, 6.62], [5.41, 7.99, 6.58], [5.15, 0.82, 6.57], [3.92, 5.13, 6.65], [4.37, 2.92, 6.82], [-1.75, 7.25, 6.83], [6.48, 3.27, 6.97], [2.04, 3.06, 6.9], [-0.43, 5.51, 6.78], [7.3, 1.18, 6.99], [-0.76, 8.54, 8.2], [4.39, 6.59, 8.2], [2.03, 6.39, 8.33], [-0.49, 2.27, 8.49], [-1.5, 4.28, 8.45], [1.5, 8.61, 8.52], [6.59, 6.32, 8.61], [4.01, 2.17, 8.84], [1.68, 2.01, 8.8], [6.78, 0.09, 8.85], [-1.33, 7.39, 10.22], [6.59, 3.24, 10.27], [4.06, 5.6, 10.24], [-0.47, 5.25, 10.35], [1.72, 5.67, 10.45], [7.81, 1.36, 10.43], [2.05, 3.47, 10.52], [0.83, 7.83, 10.59], [0.85, 0.79, 10.61], [4.39, 3.39, 10.67], [3.9, 8.62, 11.98], [7.43, 4.45, 12.06], [-2.32, 6.71, 12.07], [3.78, 1.84, 12.21], [4.58, 6.47, 12.3], [1.53, 2.16, 12.3], [-0.73, 2.48, 12.39], [2.32, 6.24, 12.53], [1.72, 8.49, 12.54], [5.25, 4.32, 12.62], [7.82, 0.94, 13.93], [2.2, 3.51, 14.0], [-0.85, 5.11, 14.01], [1.0, 0.86, 14.09], [-1.72, 7.27, 14.17], [4.38, 2.96, 14.17], [0.47, 7.7, 14.25], [5.11, 7.37, 14.32], [5.63, 1.09, 14.33], [1.33, 5.53, 14.41], [5.38, 4.23, 15.72], [1.33, 2.3, 15.8], [8.16, 2.11, 15.81], [2.58, 6.61, 15.95], [4.58, 0.0, 16.04], [-1.53, 4.32, 16.04], [3.53, 2.02, 16.13], [-2.05, 6.52, 16.27], [4.77, 6.33, 16.28], [0.73, 4.4, 16.36], [4.77, 3.1, 17.67], [0.47, 7.54, 17.74], [1.0, 1.26, 17.75], [5.63, 0.93, 17.83], [7.82, 1.36, 17.91], [1.72, 5.67, 17.91], [5.11, 7.77, 17.98], [6.95, 3.52, 18.06], [3.9, 5.12, 18.07], [-1.72, 7.69, 18.15], [0.84, 4.31, 19.46], [4.38, 0.13, 19.55], [3.78, 2.39, 19.53], [6.83, 6.17, 19.7], [1.53, 2.15, 19.77], [4.57, 6.48, 19.78], [2.33, 6.79, 19.84], [8.41, 1.92, 19.99], [-1.33, 4.19, 20.02], [2.19, -0.0, 20.07], [1.73, 5.26, 21.42], [5.24, 7.79, 21.56], [5.22, 0.85, 21.53], [4.08, 5.19, 21.59], [4.39, 2.99, 21.61], [-1.7, 7.3, 21.67], [6.6, 3.43, 21.79], [2.1, 3.05, 21.77], [-0.49, 5.41, 21.82], [7.43, 1.23, 21.86], [2.34, 0.11, 23.01], [4.36, 6.63, 23.29], [2.2, 6.74, 22.93], [-0.41, 2.36, 23.19], [-1.41, 4.28, 23.48], [1.45, 8.63, 23.52], [6.67, 6.36, 23.68], [4.02, 2.3, 23.71], [1.66, 2.05, 23.69], [6.85, 0.17, 23.82], [1.49, 2.09, 36.56], [0.69, 4.18, 35.43], [3.15, 4.43, 34.91], [-0.01, 3.2, 33.31], [3.71, 5.22, 32.46], [1.32, 5.07, 31.59], [1.31, 1.83, 30.22], [0.65, 4.13, 29.34], [3.02, 4.28, 28.46], [0.11, 3.32, 26.94], [3.65, 5.28, 26.22], [1.42, 5.18, 25.06], [1.49, 8.56, 36.56], [3.74, 2.03, 35.43], [6.21, 2.28, 34.91], [3.04, 1.04, 33.31], [6.76, 3.06, 32.46], [4.37, 2.92, 31.59], [1.29, 8.28, 30.2], [3.7, 1.97, 29.32], [6.11, 2.14, 28.51], [3.11, 1.03, 26.99], [6.81, 3.14, 26.3], [4.54, 3.14, 25.51], [7.6, 4.24, 36.56], [6.79, 6.34, 35.43], [0.1, 6.59, 34.91], [6.09, 5.35, 33.31], [0.66, 7.38, 32.46], [-1.73, 7.23, 31.59], [7.43, 3.99, 30.23], [6.74, 6.29, 29.36], [-0.02, 6.41, 28.46], [6.08, 5.45, 27.03], [0.67, 7.3, 26.22], [-1.67, 7.35, 25.4], [4.54, 6.4, 36.56], [3.74, 8.5, 35.43], [0.1, 0.12, 34.91], [3.04, 7.51, 33.31], [0.66, 0.9, 32.46], [7.42, 0.76, 31.59], [4.34, 6.13, 30.21], [3.69, 8.44, 29.35], [-3.06, 8.59, 28.52], [3.03, 7.54, 27.03], [0.7, 0.89, 26.31], [7.54, 0.95, 25.58]], "largest_force_eV_per_A": 0.007}, "run_times": ["structure search with the learned potential PET-MAD and D3 (148 atoms): 394 s on 16 vCPUs (AMD EPYC).", "r²SCAN+rVV10 potentials and edges of a bulk crystal in our DFT code (40 atoms): 9 s on 16 vCPUs (AMD EPYC).", "HSE06 band edges of a bulk crystal in our DFT code (40 atoms): 116 s on 60 vCPUs (AMD EPYC).", "r²SCAN+rVV10 relaxation of a slab in our DFT code, 5 runs (48 to 148 atoms): 58 to 738 s each on 16 vCPUs (AMD EPYC, Intel Xeon).", "r²SCAN+rVV10 single point of a slab in our DFT code, 5 runs (48 to 148 atoms): 59 to 445 s each on 16 vCPUs (AMD EPYC, Intel Xeon)."]}